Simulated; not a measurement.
{"material": "C2/m As₂Te₃(201) on C2/m In₂Si₂O₇(110)", "family": "junctions of semiconductors and insulators", "design": {"substrate": "In2Si2O7", "film": "As2Te3", "fit": 1}, "method": "One abrupt interface between two stoichiometric slabs in vacuum, at 0 K, with the film strained to the substrate. Indices are on the axes of each space group's standard setting. Each crystal was relaxed beforehand in r²SCAN+rVV10 in VASP. The learned potential PET-MAD ranked its faces and endings, and with D3 chose the arrangement, and but for magnetic metals and some other magnets set the film's thinning and inner displacements and each slab's far face, which DFT holds as they are. r²SCAN+rVV10 in our DFT code (PAW, 480 eV, dipole correction) relaxed up to 6 Å on each side of the interface, and the same atoms of each slab alone, for up to three pairs of endings. The values are those of the pair with the highest work of separation less the cost of its two cuts, which is the potential's less what the bare slabs gain in DFT. Band edges are those of the unstrained bulk crystals in HSE06, plus any spin–orbit shift from r²SCAN in VASP, lined up by the atoms' potentials in each slab's middle, and followed to the interface along any field there.", "check_against_measurements": {"summary": "The valence offsets were compared with published measurements on 103 pairs, whatever face was measured, and the conduction offsets on 40, many of them derived from measured gaps. They were 0.91 and 0.93 eV off (root mean square). Half of the valence offsets were within 0.38 eV, but 19 missed by over 1 eV, and the worst by 3.9 eV. Sorted afterwards, those with a face that is said to be made neutral by a partly filled plane, or with a warning of a field, did no better than predicting no change, and those with a gap of over 6 eV were about 1.2 eV off. The work and the dipole are unchecked. About a fifth of the library was added after this comparison: most of its magnets, ordered alloys and semimetals, every crystal of over 24 atoms, and those with Pr, Nd or a noble gas.", "properties": {"valence offset": {"bar": "missed, with a mean error in a change of 0.92 eV, against a bar of 0.35 and 1.76 for predicting no change", "least_change_taken_as_resolved": "0.95 eV"}, "conduction offset": {"bar": "missed, with a mean error in a change of 0.70 eV, against a bar of 0.35 and 1.42 for predicting no change", "least_change_taken_as_resolved": "0.95 eV"}}}, "known_limit": "Our DFT code often warns that a k-mesh, which is shifted off Γ, lacks the crystal's symmetry. For 107 bulk crystals with that warning, the HSE06 gaps were within 0.1 eV of VASP's. Its effect on the slabs is untested.", "warnings": ["Spin–orbit coupling may close or invert As₂Te₃'s gap, which these edges don't allow for, so they may be out by a few tenths of an eV.", "Nothing tests how far the two crystals would react in time, or whether this interface could be grown. Other faces, endings or oxygen contents can give very different values."], "substrate": {"formula": "In2Si2O7", "space_group": "C2/m", "lattice_lengths_A": [6.643, 8.621, 4.704], "face": "(110)", "cells_in_the_ending": 1, "outer_planes_before_relaxing": "O₂, In at 0.4 Å, Si at 0.9 Å, O at 1.6 Å", "on_the_relaxed_bare_face": "each element's outermost atom lies at a depth of 0.0 Å for O, 0.7 Å for In and 0.9 Å for Si", "hse06_gap_eV": 4.78, "r2scan_rvv10_gap_without_spin_orbit_coupling_eV": 3.6, "spin_orbit_coupling_included": true, "bare_ionisation_energy_eV": 8.75, "bare_electron_affinity_eV": 3.97}, "film": {"formula": "As2Te3", "space_group": "C2/m", "lattice_lengths_A": [14.653, 4.022, 10.022], "face": "(201)", "cells_in_the_ending": 1, "outer_planes_before_relaxing": "Te, Te at 0.6 Å, AsTe at 1.3 Å, As at 1.9 Å", "on_the_relaxed_bare_face": "each element's outermost atom lies at a depth of 0.0 Å for Te and 1.4 Å for As", "note": "The lattice lengths are the unstrained crystal's, and the bare levels the strained film's.", "hse06_gap_eV": 0.67, "r2scan_rvv10_gap_without_spin_orbit_coupling_eV": 0.57, "spin_orbit_coupling_included": true, "bare_ionisation_energy_eV": 4.86, "bare_electron_affinity_eV": 4.2}, "fit": "2 cells of As₂Te₃(201) on 4 of In₂Si₂O₇(110), with [010] along [1-1-2], in 101.5 Å² and 256 atoms; the film is strained by +2.8% and −4.8% in the plane and +2.5% along its normal", "values": {"valence_offset_eV": 3.03, "conduction_offset_eV": -1.09, "work_of_separation_J_per_m2": 0.39, "shortest_distance_across_A": 2.89, "interface_dipole_eV": -0.85, "alignment": "straddling (type I), with the lower conduction edge in As₂Te₃ and the higher valence edge in As₂Te₃"}, "standard_errors": {}, "definitions": {"valence_offset_eV": "The film's valence edge less the substrate's.", "conduction_offset_eV": "The film's conduction edge less the substrate's.", "work_of_separation_J_per_m2": "The energy to part the interface into two relaxed slabs, with the film still strained.", "shortest_distance_across_A": "The shortest distance between an atom of the substrate and one of the film.", "interface_dipole_eV": "How far joining raises the film's levels against the substrate's, from where a common vacuum level puts them."}, "search": ["the learned potential PET-MAD, with D3's dispersion, relaxed 32 placings, and has a work of separation of 0.39 J/m² for this one", "In₂Si₂O₇ ends, before relaxing and in one cell of its face, in O₂, In at 0.4 Å, Si at 0.9 Å, O at 1.6 Å", "As₂Te₃ ends, before relaxing and in one cell of its face, in Te, Te at 0.6 Å, AsTe at 1.3 Å, As at 1.9 Å"], "other_endings": [], "bonding": "shortest distance across 2.89 Å (Te–O, the film's atom first); contacts within 1.17 times their covalent radii and 0.7 Å of both atoms' shortest: Te–In 3.0 per nm² at 3.03–3.24 Å", "structure": {"cell_A": [[-5.438, 5.392, 0.0], [-7.94, -10.784, 0.0], [0.0, 0.0, 57.6]], "symbols": "O O In Si O O O Si In O O O O In Si O O O Si In O O O O In Si O O O Si In O O O O In Si O O O Si In O O O O In Si O O O Si In O O O O In Si O O O Si In O O O O In Si O O O Si In O O O O In Si O O O Si In O O O O In Si O O O Si In O O O O In Si O O O Si In O O O O In Si O O O Si In O O O O In Si O O O Si In O O O O In Si O O O Si In O O O O In Si O O O Si In O O O O In Si O O O Si In O O O O In Si O O O Si In O O Te Te As Te As As Te As Te Te Te Te As Te As As Te As Te Te Te Te As Te As As Te As Te Te Te Te As Te As As Te As Te Te Te Te As Te As As Te As Te Te Te Te As Te As As Te As Te Te Te Te As Te As As Te As Te Te Te Te As Te As As Te As Te Te", "substrate_atoms": 176, "positions_from_the_learned_potential_A": [[-6.03, -5.01, 7.2], [-9.09, -2.76, 6.98], [-7.7, -1.39, 7.67], [-5.28, -3.75, 7.92], [-6.39, -2.75, 8.68], [-4.32, -4.34, 9.1], [-8.36, -1.13, 9.63], [-8.5, -5.31, 10.28], [-6.91, -2.4, 10.74], [-5.8, -0.57, 11.07], [-7.61, -4.34, 11.24], [-5.49, -3.16, 12.29], [-8.08, -1.48, 12.3], [-6.17, -5.12, 12.73], [-4.57, -2.14, 13.18], [-5.49, -1.01, 13.91], [-8.52, -3.0, 14.32], [-6.86, -4.99, 14.73], [-7.78, -3.86, 15.46], [-6.17, -0.88, 15.91], [-4.27, -4.52, 16.34], [-6.86, -2.84, 16.35], [-4.75, -1.66, 17.47], [-6.61, -5.37, 17.48], [-5.44, -3.62, 17.91], [-8.54, -0.64, 18.36], [-8.72, -4.9, 19.09], [-7.79, -1.5, 19.5], [-6.12, -3.49, 19.91], [-7.05, -2.36, 20.64], [-4.7, -4.77, 21.09], [-8.24, -3.02, 21.52], [-6.12, -1.34, 21.53], [-8.7, -0.15, 22.57], [-5.81, -3.93, 22.76], [-4.71, -2.09, 23.05], [-7.08, -4.56, 23.55], [-7.96, -3.34, 24.19], [-6.55, -5.47, 24.79], [-5.26, -1.77, 25.12], [-6.34, -0.77, 25.89], [-8.64, -3.08, 26.12], [-7.24, -1.75, 26.86], [-4.79, -4.86, 26.67], [-6.76, 0.38, 7.2], [-4.39, -2.76, 6.98], [-3.0, -1.39, 7.67], [-6.02, 1.64, 7.92], [-7.12, 2.64, 8.68], [-5.06, 1.06, 9.1], [-3.66, -1.13, 9.63], [-9.24, 0.08, 10.28], [-2.2, -2.4, 10.74], [-1.1, -0.57, 11.07], [-8.34, 1.05, 11.24], [-6.22, 2.23, 12.29], [-3.37, -1.48, 12.3], [-6.91, 0.28, 12.73], [-5.3, 3.25, 13.18], [-0.78, -1.01, 13.91], [-3.82, -3.0, 14.32], [-7.59, 0.4, 14.73], [-3.08, -3.86, 15.46], [-1.47, -0.88, 15.91], [-5.0, 0.87, 16.34], [-2.15, -2.84, 16.35], [-5.49, 3.73, 17.47], [-7.34, 0.02, 17.48], [-6.17, 1.77, 17.91], [-3.83, -0.64, 18.36], [-4.02, -4.9, 19.09], [-3.09, -1.5, 19.5], [-6.86, 1.9, 19.91], [-2.34, -2.36, 20.64], [-5.44, 0.62, 21.09], [-3.54, -3.02, 21.52], [-1.42, -1.34, 21.53], [-4.01, -0.15, 22.56], [-6.53, 1.46, 22.77], [-5.43, 3.3, 23.07], [-7.81, 0.82, 23.53], [-3.25, -3.36, 24.18], [-7.31, -0.13, 24.75], [-5.98, 3.59, 25.13], [-1.64, -0.79, 25.85], [-3.92, -3.11, 26.11], [-2.53, -1.78, 26.83], [-5.58, 0.45, 26.66], [-2.06, 0.38, 7.2], [-5.12, 2.64, 6.98], [-11.67, -6.78, 7.67], [-9.25, -9.14, 7.92], [-10.36, -8.14, 8.68], [-8.29, -9.73, 9.1], [-4.39, 4.26, 9.63], [-4.53, 0.08, 10.28], [-10.88, -7.8, 10.74], [-9.77, -5.96, 11.07], [-3.64, 1.05, 11.24], [-9.46, -8.55, 12.29], [-4.11, 3.91, 12.3], [-2.2, 0.28, 12.73], [-8.54, -7.53, 13.18], [-9.46, -6.4, 13.91], [-4.55, 2.39, 14.32], [-2.89, 0.4, 14.73], [-3.81, 1.54, 15.46], [-10.14, -6.27, 15.91], [-8.24, -9.91, 16.34], [-2.89, 2.55, 16.35], [-8.72, -7.05, 17.47], [-2.64, 0.02, 17.48], [-9.41, -9.01, 17.91], [-12.51, -6.03, 18.36], [-4.75, 0.49, 19.09], [-11.76, -6.89, 19.5], [-2.15, 1.9, 19.91], [-3.08, 3.03, 20.64], [-0.73, 0.62, 21.09], [-4.27, 2.37, 21.52], [-10.09, -6.73, 21.53], [-12.7, -5.53, 22.61], [-1.84, 1.45, 22.78], [-8.67, -7.5, 23.08], [-3.12, 0.8, 23.54], [-3.99, 2.0, 24.23], [-2.63, -0.23, 24.69], [-9.16, -7.12, 25.14], [-10.27, -6.13, 25.85], [-4.68, 2.27, 26.19], [-11.2, -7.1, 26.79], [-0.92, 0.47, 26.58], [-10.73, -5.01, 7.2], [-8.36, -8.15, 6.98], [-6.97, -6.78, 7.67], [-9.99, -3.75, 7.92], [-11.09, -2.75, 8.68], [-9.03, -4.34, 9.1], [-7.63, -6.52, 9.63], [-13.21, -5.31, 10.28], [-6.17, -7.8, 10.74], [-5.07, -5.96, 11.07], [-12.31, -4.34, 11.24], [-10.19, -3.16, 12.29], [-7.34, -6.87, 12.3], [-10.88, -5.12, 12.73], [-9.27, -2.14, 13.18], [-4.75, -6.4, 13.91], [-7.79, -8.39, 14.32], [-11.56, -4.99, 14.73], [-7.05, -9.25, 15.46], [-5.44, -6.27, 15.91], [-8.97, -4.52, 16.34], [-6.12, -8.23, 16.35], [-9.46, -1.66, 17.47], [-11.31, -5.37, 17.48], [-10.14, -3.62, 17.91], [-7.8, -6.03, 18.36], [-7.99, -10.29, 19.09], [-7.06, -6.89, 19.5], [-10.83, -3.49, 19.91], [-6.31, -7.75, 20.64], [-9.41, -4.77, 21.09], [-7.51, -8.41, 21.52], [-5.39, -6.73, 21.53], [-7.98, -5.55, 22.61], [-10.53, -3.91, 22.75], [-9.41, -2.08, 23.05], [-11.8, -4.54, 23.54], [-7.22, -8.74, 24.26], [-11.23, -5.52, 24.7], [-9.92, -1.7, 25.11], [-5.55, -6.09, 25.91], [-7.87, -8.47, 26.25], [-6.39, -7.07, 26.9], [-9.53, -4.88, 26.62], [-5.79, 1.49, 50.62], [-12.69, -5.53, 50.06], [-7.41, -0.13, 49.32], [-8.69, -4.2, 49.43], [-6.41, 3.57, 48.74], [-10.73, -6.28, 48.15], [-5.74, -1.17, 47.52], [-9.73, -2.53, 47.61], [-4.44, 2.84, 46.8], [-11.31, -4.15, 46.26], [-7.6, -3.11, 44.83], [-6.57, 0.69, 44.2], [-9.24, -4.77, 43.59], [-5.33, 4.71, 43.45], [-8.26, -1.03, 42.9], [-7.36, 2.59, 42.29], [-10.3, -3.15, 41.75], [-11.6, -7.14, 41.6], [-6.33, -1.82, 41.0], [-5.29, 1.98, 40.37], [-12.3, -5.15, 39.01], [-8.55, -4.04, 38.37], [-6.0, 3.97, 37.77], [-7.31, -0.02, 37.63], [-10.24, -5.77, 37.08], [-9.34, -2.14, 36.47], [-4.34, 2.9, 35.93], [-5.64, -1.09, 35.78], [-11.03, -3.86, 35.18], [-7.27, -2.75, 34.55], [-6.32, 0.95, 33.19], [-5.17, 4.79, 32.68], [-7.83, -0.61, 31.71], [-8.95, -4.63, 31.61], [-6.89, 3.16, 31.32], [-11.22, -6.76, 30.76], [-6.09, -1.59, 29.92], [-10.12, -3.08, 29.78], [-4.93, 2.36, 29.42], [-11.91, -4.71, 28.81], [-3.07, -1.21, 50.62], [-9.97, -8.23, 50.06], [-4.69, -2.82, 49.32], [-5.97, -6.9, 49.43], [-3.69, 0.88, 48.74], [-8.02, -8.98, 48.15], [-3.02, -3.87, 47.52], [-7.01, -5.22, 47.61], [-1.73, 0.15, 46.8], [-8.6, -6.84, 46.26], [-4.88, -5.8, 44.83], [-3.85, -2.0, 44.2], [-6.52, -7.47, 43.59], [-2.61, 2.02, 43.45], [-5.54, -3.73, 42.9], [-4.64, -0.1, 42.29], [-7.58, -5.85, 41.75], [-8.88, -9.83, 41.6], [-3.61, -4.52, 41.0], [-2.57, -0.71, 40.37], [-9.58, -7.84, 39.01], [-5.83, -6.74, 38.37], [-3.28, 1.27, 37.77], [-4.59, -2.72, 37.63], [-7.52, -8.46, 37.08], [-6.62, -4.84, 36.47], [-1.62, 0.2, 35.93], [-2.92, -3.79, 35.78], [-8.31, -6.56, 35.18], [-4.55, -5.45, 34.55], [-3.55, -1.7, 33.16], [-2.48, 2.12, 32.69], [-5.13, -3.29, 31.72], [-6.15, -7.22, 31.62], [-4.09, 0.41, 31.32], [-8.39, -9.4, 30.71], [-3.39, -4.25, 29.94], [-7.35, -5.74, 29.77], [-2.16, -0.27, 29.46], [-9.12, -7.44, 28.85]], "relaxed_positions_A": [[-6.03, -5.01, 7.2], [-9.09, -2.76, 6.98], [-7.7, -1.39, 7.67], [-5.28, -3.75, 7.92], [-6.39, -2.75, 8.68], [-4.32, -4.34, 9.1], [-8.36, -1.13, 9.63], [-8.5, -5.31, 10.28], [-6.91, -2.4, 10.74], [-5.8, -0.57, 11.07], [-7.61, -4.34, 11.24], [-5.49, -3.16, 12.29], [-8.08, -1.48, 12.3], [-6.17, -5.12, 12.73], [-4.57, -2.14, 13.18], [-5.49, -1.01, 13.91], [-8.52, -3.0, 14.32], [-6.86, -4.99, 14.73], [-7.78, -3.86, 15.46], [-6.17, -0.88, 15.91], [-4.27, -4.52, 16.34], [-6.86, -2.84, 16.35], [-4.75, -1.66, 17.47], [-6.61, -5.37, 17.48], [-5.44, -3.62, 17.91], [-8.54, -0.64, 18.36], [-8.72, -4.9, 19.09], [-7.79, -1.5, 19.5], [-6.12, -3.49, 19.91], [-7.05, -2.36, 20.64], [-4.7, -4.77, 21.09], [-8.24, -3.02, 21.52], [-6.12, -1.34, 21.53], [-8.69, -0.15, 22.54], [-5.81, -3.92, 22.74], [-4.69, -2.09, 23.07], [-7.07, -4.57, 23.54], [-7.96, -3.36, 24.19], [-6.52, -5.5, 24.75], [-5.25, -1.79, 25.12], [-6.34, -0.78, 25.87], [-8.63, -3.08, 26.13], [-7.23, -1.75, 26.84], [-4.78, -4.86, 26.65], [-6.76, 0.38, 7.2], [-4.39, -2.76, 6.98], [-3.0, -1.39, 7.67], [-6.02, 1.64, 7.92], [-7.12, 2.64, 8.68], [-5.06, 1.06, 9.1], [-3.66, -1.13, 9.63], [-9.24, 0.08, 10.28], [-2.2, -2.4, 10.74], [-1.1, -0.57, 11.07], [-8.34, 1.05, 11.24], [-6.22, 2.23, 12.29], [-3.37, -1.48, 12.3], [-6.91, 0.28, 12.73], [-5.3, 3.25, 13.18], [-0.78, -1.01, 13.91], [-3.82, -3.0, 14.32], [-7.59, 0.4, 14.73], [-3.08, -3.86, 15.46], [-1.47, -0.88, 15.91], [-5.0, 0.87, 16.34], [-2.15, -2.84, 16.35], [-5.49, 3.73, 17.47], [-7.34, 0.02, 17.48], [-6.17, 1.77, 17.91], [-3.83, -0.64, 18.36], [-4.02, -4.9, 19.09], [-3.09, -1.5, 19.5], [-6.86, 1.9, 19.91], [-2.34, -2.36, 20.64], [-5.44, 0.62, 21.09], [-3.54, -3.02, 21.52], [-1.42, -1.34, 21.53], [-4.01, -0.15, 22.54], [-6.53, 1.47, 22.75], [-5.41, 3.29, 23.09], [-7.8, 0.81, 23.52], [-3.25, -3.39, 24.18], [-7.29, -0.19, 24.69], [-5.95, 3.59, 25.13], [-1.63, -0.8, 25.83], [-3.9, -3.11, 26.13], [-2.51, -1.78, 26.81], [-5.59, 0.45, 26.62], [-2.06, 0.38, 7.2], [-5.12, 2.64, 6.98], [-11.67, -6.78, 7.67], [-9.25, -9.14, 7.92], [-10.36, -8.14, 8.68], [-8.29, -9.73, 9.1], [-4.39, 4.26, 9.63], [-4.53, 0.08, 10.28], [-10.88, -7.8, 10.74], [-9.77, -5.96, 11.07], [-3.64, 1.05, 11.24], [-9.46, -8.55, 12.29], [-4.11, 3.91, 12.3], [-2.2, 0.28, 12.73], [-8.54, -7.53, 13.18], [-9.46, -6.4, 13.91], [-4.55, 2.39, 14.32], [-2.89, 0.4, 14.73], [-3.81, 1.54, 15.46], [-10.14, -6.27, 15.91], [-8.24, -9.91, 16.34], [-2.89, 2.55, 16.35], [-8.72, -7.05, 17.47], [-2.64, 0.02, 17.48], [-9.41, -9.01, 17.91], [-12.51, -6.03, 18.36], [-4.75, 0.49, 19.09], [-11.76, -6.89, 19.5], [-2.15, 1.9, 19.91], [-3.08, 3.03, 20.64], [-0.73, 0.62, 21.09], [-4.27, 2.37, 21.52], [-10.09, -6.73, 21.53], [-12.69, -5.53, 22.58], [-1.84, 1.46, 22.76], [-8.65, -7.5, 23.1], [-3.11, 0.79, 23.53], [-3.98, 1.97, 24.25], [-2.6, -0.3, 24.62], [-9.11, -7.13, 25.13], [-10.24, -6.13, 25.81], [-4.66, 2.27, 26.23], [-11.19, -7.08, 26.74], [-0.96, 0.48, 26.54], [-10.73, -5.01, 7.2], [-8.36, -8.15, 6.98], [-6.97, -6.78, 7.67], [-9.99, -3.75, 7.92], [-11.09, -2.75, 8.68], [-9.03, -4.34, 9.1], [-7.63, -6.52, 9.63], [-13.21, -5.31, 10.28], [-6.17, -7.8, 10.74], [-5.07, -5.96, 11.07], [-12.31, -4.34, 11.24], [-10.19, -3.16, 12.29], [-7.34, -6.87, 12.3], [-10.88, -5.12, 12.73], [-9.27, -2.14, 13.18], [-4.75, -6.4, 13.91], [-7.79, -8.39, 14.32], [-11.56, -4.99, 14.73], [-7.05, -9.25, 15.46], [-5.44, -6.27, 15.91], [-8.97, -4.52, 16.34], [-6.12, -8.23, 16.35], [-9.46, -1.66, 17.47], [-11.31, -5.37, 17.48], [-10.14, -3.62, 17.91], [-7.8, -6.03, 18.36], [-7.99, -10.29, 19.09], [-7.06, -6.89, 19.5], [-10.83, -3.49, 19.91], [-6.31, -7.75, 20.64], [-9.41, -4.77, 21.09], [-7.51, -8.41, 21.52], [-5.39, -6.73, 21.53], [-7.97, -5.55, 22.59], [-10.53, -3.89, 22.71], [-9.4, -2.08, 23.06], [-11.78, -4.55, 23.53], [-7.2, -8.77, 24.27], [-11.17, -5.57, 24.62], [-9.89, -1.7, 25.11], [-5.53, -6.1, 25.9], [-7.83, -8.47, 26.28], [-6.36, -7.07, 26.89], [-9.52, -4.87, 26.59], [-5.79, 1.5, 50.65], [-12.68, -5.52, 50.1], [-7.4, -0.11, 49.36], [-8.68, -4.19, 49.46], [-6.4, 3.59, 48.78], [-10.73, -6.27, 48.18], [-5.73, -1.16, 47.56], [-9.72, -2.51, 47.65], [-4.44, 2.86, 46.84], [-11.31, -4.13, 46.3], [-7.59, -3.09, 44.87], [-6.56, 0.71, 44.23], [-9.23, -4.76, 43.63], [-5.32, 4.73, 43.48], [-8.25, -1.02, 42.94], [-7.35, 2.61, 42.32], [-10.29, -3.14, 41.78], [-11.59, -7.12, 41.64], [-6.33, -1.81, 41.03], [-5.29, 2.0, 40.4], [-12.29, -5.13, 39.05], [-8.54, -4.03, 38.41], [-5.99, 3.98, 37.81], [-7.3, -0.01, 37.66], [-10.23, -5.75, 37.12], [-9.33, -2.13, 36.5], [-4.33, 2.91, 35.96], [-5.63, -1.08, 35.82], [-11.03, -3.85, 35.21], [-7.27, -2.74, 34.58], [-6.33, 0.96, 33.25], [-5.19, 4.81, 32.64], [-7.83, -0.59, 31.79], [-9.04, -4.68, 31.58], [-6.92, 3.14, 31.34], [-11.28, -6.79, 30.73], [-6.06, -1.54, 29.99], [-10.21, -3.12, 29.75], [-4.98, 2.32, 29.36], [-11.96, -4.76, 28.73], [-3.07, -1.2, 50.65], [-9.96, -8.22, 50.1], [-4.68, -2.81, 49.36], [-5.96, -6.88, 49.46], [-3.69, 0.89, 48.78], [-8.01, -8.96, 48.18], [-3.01, -3.86, 47.56], [-7.0, -5.21, 47.65], [-1.72, 0.16, 46.84], [-8.59, -6.83, 46.3], [-4.88, -5.79, 44.87], [-3.84, -1.99, 44.23], [-6.51, -7.46, 43.63], [-2.6, 2.03, 43.48], [-5.54, -3.71, 42.94], [-4.63, -0.09, 42.32], [-7.57, -5.83, 41.78], [-8.88, -9.82, 41.64], [-3.61, -4.51, 41.03], [-2.57, -0.7, 40.4], [-9.57, -7.83, 39.05], [-5.82, -6.73, 38.41], [-3.27, 1.29, 37.81], [-4.58, -2.71, 37.66], [-7.52, -8.45, 37.12], [-6.61, -4.83, 36.5], [-1.61, 0.21, 35.96], [-2.92, -3.77, 35.82], [-8.31, -6.55, 35.21], [-4.55, -5.44, 34.58], [-3.52, -1.65, 33.16], [-2.47, 2.14, 32.63], [-5.12, -3.27, 31.78], [-6.25, -7.31, 31.61], [-4.12, 0.4, 31.33], [-8.44, -9.43, 30.66], [-3.35, -4.2, 30.0], [-7.44, -5.8, 29.76], [-2.22, -0.32, 29.47], [-9.2, -7.49, 28.79]], "largest_force_eV_per_A": 0.054}, "run_times": ["structure search with the learned potential PET-MAD and D3 (256 atoms): 879 s on 16 vCPUs (AMD EPYC).", "r²SCAN+rVV10 potentials and edges of a bulk crystal in our DFT code, 2 runs (10 to 11 atoms): 6 to 7 s each on 16 vCPUs (AMD EPYC).", "HSE06 band edges of a bulk crystal in our DFT code, 2 runs (10 to 11 atoms): 8 to 19 s each on 16 vCPUs (AMD EPYC).", "r²SCAN+rVV10 relaxation of a slab in our DFT code, 3 runs (80 to 256 atoms): 238 to 1,883 s each on 16 vCPUs (Intel Xeon).", "r²SCAN+rVV10 single point of a slab in our DFT code, 3 runs (80 to 256 atoms): 97 to 626 s each on 16 vCPUs (AMD EPYC, Intel Xeon)."]}